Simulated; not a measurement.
{"material": "Fd-3m NdPt₂(111) on Pna2₁ MgSiN₂(010)", "family": "metals on semiconductors and insulators", "design": {"substrate": "MgSiN2", "film": "NdPt2", "fit": 1}, "method": "One abrupt interface between two stoichiometric slabs in vacuum, at 0 K, with the film strained to the substrate. Indices are on the axes of each space group's standard setting. Each crystal was relaxed beforehand in r²SCAN+rVV10 in VASP. The learned potential PET-MAD ranked its faces and endings, and with D3 chose the arrangement, and but for magnetic metals and some other magnets set the film's thinning and inner displacements and each slab's far face, which DFT holds as they are. r²SCAN+rVV10 in our DFT code (PAW, 480 eV, dipole correction) relaxed up to 6 Å on each side of the interface, and the same atoms of each slab alone, for up to three pairs of endings. The values are those of the pair with the highest work of separation less the cost of its two cuts, which is the potential's less what the bare slabs gain in DFT. Band edges are those of the unstrained bulk crystals in HSE06, plus any spin–orbit shift from r²SCAN in VASP, lined up by the atoms' potentials in each slab's middle, and followed to the interface along any field there.", "check_against_measurements": {"summary": "The barriers were compared with published measurements on 249 pairs, whatever face was measured and with a pair's two barriers related by its measured gap, and were 0.45 eV off for electrons and 0.53 for holes (root mean square), with the largest misses on wide gaps. Their differences between two substrates under one metal beat predicting none, though for electrons only narrowly without the gaps of over 5 eV, but those between two metals on one substrate didn't: they were 0.44 eV off against 0.38, though 70% of those measured at 0.2 eV or more had the right sign. The works were compared with those of 62 pairs, mostly from liquid drops on ceramics or glass and then raised by 28% (the median by which the solid metals' calculated surface energies exceed their liquids' measured surface tensions), and were 0.76 J/m² too high on average, most of all on nitrides, SiC and diamond, and their differences were worse than predicting none (1.04 against 0.54 J/m²). The dipole is unchecked. Where two metals' barriers were calculated to differ by 0.65 eV or more, the measured difference was typically a third of that, so a ranking of metals is the calculation's, and may not hold in real contacts. The 25 electron barriers that were calculated at 0.6 eV or less, with 1.5 eV or more for holes, were 0.5 eV too low on average. About a fifth of the library was added after this comparison: most of its magnets, ordered alloys and semimetals, every crystal of over 24 atoms, and those with Pr, Nd or a noble gas. Eleven electron barriers with those metals, seven of them Cr's, were then 0.77 eV off, or 0.43 without Cr on BN, which was 2.2 eV too low. Three more were stopped unfinished.", "properties": {"electron barrier": {"bar": "missed, with an error in a change of substrate of 0.63 eV, against a bar of 0.40 and 1.31 for predicting no change", "least_change_taken_as_resolved": "0.65 eV"}, "hole barrier": {"bar": "missed, with an error in a change of substrate of 0.80 eV, against a bar of 0.40 and 1.71 for predicting no change", "least_change_taken_as_resolved": "0.8 eV"}}, "failed": {"a barrier's change between two metals on one substrate": "an error of 0.44 eV, against a bar of 0.40 and 0.38 for predicting no change", "work of separation": "an error in a change of 1.04 J/m², against a bar of 0.45 and 0.54 for predicting no change"}}, "known_limit": "Against measurements of liquid metals on crystals with a gap, this method's works of separation did worse than predicting no change. They are those of ideal, clean faces, and can be many times the measured ones, above all on diamond, SiC and nitrides.", "warnings": ["The 4f electrons of Nd are held in the core, as for a trivalent atom, by pslibrary's PAW files with an added f projector that was set by agreement with VASP.", "Nothing tests how far the two crystals would react in time, or whether this interface could be grown. Other faces, endings or oxygen contents can give very different values."], "substrate": {"formula": "MgSiN2", "space_group": "Pna2_1", "lattice_lengths_A": [5.261, 6.445, 4.974], "face": "(010)", "cells_in_the_ending": 1, "outer_planes_before_relaxing": "MgSiN, N at 0.4 Å, MgSiN at 1.7 Å, N at 2.0 Å", "on_the_relaxed_bare_face": "each element's outermost atom lies at a depth of 0.0 Å for N, 0.2 Å for Mg and 0.5 Å for Si", "hse06_gap_eV": 5.59, "r2scan_rvv10_gap_without_spin_orbit_coupling_eV": 4.77, "spin_orbit_coupling_included": false, "bare_ionisation_energy_eV": 6.52, "bare_electron_affinity_eV": 0.94}, "film": {"formula": "NdPt2", "space_group": "Fd-3m", "lattice_lengths_A": [7.74, 7.74, 7.74], "face": "(111)", "cells_in_the_ending": 1, "outer_planes_before_relaxing": "Pt, Nd at 0.6 Å, Pt₃ at 2.2 Å", "on_the_relaxed_bare_face": "each element's outermost atom lies at a depth of 0.0 Å for Pt and 0.4 Å for Nd", "note": "The lattice lengths are the unstrained crystal's, and the bare levels the strained film's.", "bare_work_function_eV": 3.97}, "fit": "2 cells of NdPt₂(111) on 2 of MgSiN₂(010), with [10-1] along [100], in 52.3 Å² and 132 atoms; the film is strained by +4.9% and −3.9% in the plane and −0.1% along its normal", "values": {"electron_barrier_eV": 2.74, "hole_barrier_eV": 2.85, "work_of_separation_J_per_m2": 2.06, "shortest_distance_across_A": 2.18, "interface_dipole_eV": 0.3}, "standard_errors": {}, "definitions": {"electron_barrier_eV": "The substrate's conduction edge less the Fermi level.", "hole_barrier_eV": "The Fermi level less the substrate's valence edge.", "work_of_separation_J_per_m2": "The energy to part the interface into two relaxed slabs, with the film still strained.", "shortest_distance_across_A": "The shortest distance between an atom of the substrate and one of the film.", "interface_dipole_eV": "How far joining raises the film's levels against the substrate's, from where a common vacuum level puts them."}, "search": ["the learned potential PET-MAD, with D3's dispersion, relaxed 96 placings of 6 pairs of endings, and has a work of separation of 2.17 J/m² for this one", "MgSiN₂ ends, before relaxing and in one cell of its face, in MgSiN, N at 0.4 Å, MgSiN at 1.7 Å, N at 2.0 Å", "NdPt₂ ends, before relaxing and in one cell of its face, in Pt, Nd at 0.6 Å, Pt₃ at 2.2 Å", "the potential has no spin, and was given La in place of Nd"], "other_endings": ["in the same DFT with MgSiN₂ ending in another arrangement of the same planes and NdPt₂ ending in Nd, Pt at 0.6 Å, Nd at 1.1 Å, Pt₃ at 2.8 Å, which ranks 0.25 J/m² behind: electron barrier 2.92 eV, hole barrier 2.67 eV, dipole −0.21 eV and work of separation 2.10 J/m², with a bare ionisation energy of 6.50 eV for MgSiN₂, a bare work function of 3.63 eV for NdPt₂ and Nd–N nearest across (its joined cell's furthest atom, of Nd, moved 0.78 Å)", "in the same DFT with MgSiN₂ ending in another arrangement of the same planes, which ranks 0.32 J/m² behind: electron barrier 2.88 eV, hole barrier 2.71 eV, dipole +0.17 eV and work of separation 1.92 J/m², with a bare ionisation energy of 6.50 eV for MgSiN₂ and Pt–N nearest across (its joined cell's furthest atom, of Nd, moved 0.47 Å)"], "bonding": "shortest distance across 2.18 Å (Pt–N, the film's atom first); contacts within 1.17 times their covalent radii and 0.7 Å of both atoms' shortest: Pt–N 3.8 per nm² at 2.18–2.26 Å, Pt–Si 3.8 per nm² at 2.33–2.48 Å, Nd–N 5.7 per nm² at 2.53–2.62 Å, Pt–Mg 1.9 per nm² at 2.69 Å, Nd–Mg 3.8 per nm² at 2.95–3.23 Å, Nd–Si 1.9 per nm² at 3.04 Å", "structure": {"cell_A": [[0.0, 5.261, 0.0], [-9.948, 0.0, 0.0], [0.0, 0.0, 46.08]], "symbols": "N Si Mg N N Mg Si N N Si Mg N N Mg Si N N Si Mg N N Mg Si N N Si Mg N N Mg Si N N Si Mg N N Mg Si N N Si Mg N N Mg Si N N Si Mg N N Mg Si N N Si Mg N N Mg Si N N Si Mg N N Mg Si N N Si Mg N N Mg Si N N Si Mg N N Mg Si N N Si Mg N N Mg Si N Nd Pt Pt Pt Nd Pt Nd Pt Pt Pt Nd Pt Nd Pt Pt Pt Nd Pt Nd Pt Pt Pt Nd Pt Nd Pt Pt Pt Nd Pt Nd Pt Pt Pt Nd Pt", "substrate_atoms": 96, "positions_from_the_learned_potential_A": [[-2.08, 2.1, 6.8], [-2.63, 0.65, 7.3], [-0.06, 2.17, 6.96], [-4.25, 0.27, 7.2], [-1.77, 4.99, 8.43], [-2.5, 3.12, 8.54], [-0.04, 4.89, 8.6], [-4.6, 3.2, 8.78], [-4.59, 0.57, 10.02], [-0.07, 2.27, 10.2], [-2.48, 0.45, 10.26], [-1.79, 2.39, 10.39], [-4.28, 2.89, 11.62], [-0.0, 4.82, 11.8], [-2.55, 3.0, 11.82], [-2.1, 4.69, 12.01], [-2.1, 2.06, 13.23], [-2.55, 0.37, 13.42], [-0.0, 2.19, 13.44], [-4.28, 0.26, 13.62], [-1.79, 5.0, 14.85], [-2.49, 3.07, 15.03], [-0.06, 4.89, 15.04], [-4.59, 3.2, 15.23], [-4.59, 0.57, 16.45], [-0.06, 2.26, 16.65], [-2.49, 0.44, 16.66], [-1.79, 2.37, 16.84], [-4.28, 2.89, 18.07], [-0.0, 4.82, 18.25], [-2.55, 3.0, 18.26], [-2.1, 4.69, 18.46], [-2.1, 2.06, 19.68], [-2.55, 0.38, 19.85], [-0.0, 2.18, 19.87], [-4.28, 0.27, 20.04], [-1.78, 5.02, 21.28], [-2.48, 3.11, 21.44], [-0.06, 4.88, 21.49], [-4.58, 3.24, 21.68], [-4.58, 0.64, 22.8], [-0.02, 2.23, 23.09], [-2.52, 0.56, 22.99], [-1.75, 2.42, 23.32], [-4.33, 2.84, 24.51], [-0.28, 4.6, 24.53], [-2.67, 3.16, 24.57], [-2.39, 4.87, 24.73], [-7.05, 2.1, 6.8], [-7.6, 0.65, 7.3], [-5.03, 2.17, 6.96], [-9.23, 0.27, 7.2], [-6.75, 4.99, 8.43], [-7.47, 3.12, 8.54], [-5.02, 4.89, 8.6], [-9.57, 3.2, 8.78], [-9.57, 0.57, 10.02], [-5.04, 2.27, 10.2], [-7.46, 0.45, 10.26], [-6.77, 2.39, 10.39], [-9.25, 2.89, 11.62], [-4.98, 4.82, 11.8], [-7.53, 3.0, 11.82], [-7.08, 4.69, 12.01], [-7.08, 2.06, 13.23], [-7.53, 0.37, 13.42], [-4.98, 2.19, 13.44], [-9.25, 0.26, 13.62], [-6.77, 5.0, 14.85], [-7.46, 3.07, 15.03], [-5.04, 4.89, 15.04], [-9.57, 3.2, 15.23], [-9.57, 0.57, 16.45], [-5.04, 2.26, 16.65], [-7.46, 0.44, 16.66], [-6.77, 2.37, 16.84], [-9.25, 2.89, 18.07], [-4.98, 4.82, 18.25], [-7.53, 3.0, 18.26], [-7.08, 4.69, 18.46], [-7.08, 2.06, 19.68], [-7.52, 0.37, 19.88], [-4.98, 2.2, 19.88], [-9.25, 0.25, 20.08], [-6.78, 4.99, 21.31], [-7.48, 3.05, 21.45], [-5.06, 4.91, 21.45], [-9.58, 3.18, 21.68], [-9.57, 0.53, 22.95], [-5.08, 2.28, 23.04], [-7.43, 0.33, 23.28], [-6.8, 2.32, 23.24], [-9.21, 2.88, 24.52], [-4.74, 5.01, 24.58], [-7.47, 2.87, 24.74], [-6.76, 4.48, 25.03], [-3.81, 1.07, 39.28], [-6.37, 5.02, 37.77], [-6.37, 2.37, 37.77], [-3.87, 3.69, 37.77], [-3.87, 1.07, 36.0], [-5.48, 3.69, 35.5], [-7.09, 1.06, 34.95], [-4.59, 2.38, 33.25], [-4.6, 5.01, 33.24], [-7.09, 3.69, 33.24], [-7.09, 1.03, 31.52], [-3.76, 1.13, 31.03], [-5.32, 3.67, 30.36], [-7.79, 2.33, 28.64], [-7.75, 4.94, 28.78], [-5.31, 0.94, 28.75], [-5.29, 3.21, 26.9], [-7.15, 0.95, 26.37], [-8.78, 3.7, 39.28], [-1.4, 2.39, 37.77], [-1.4, 5.0, 37.77], [-8.84, 1.06, 37.77], [-8.85, 3.7, 36.0], [-0.51, 1.06, 35.5], [-2.12, 3.69, 34.95], [-9.57, 5.01, 33.25], [-9.57, 2.38, 33.24], [-2.11, 1.06, 33.24], [-2.07, 3.7, 31.57], [-8.66, 3.61, 31.0], [-0.34, 1.05, 30.24], [-2.81, 5.02, 28.94], [-2.8, 2.38, 28.75], [-0.32, 3.72, 28.79], [-0.09, 1.75, 26.65], [-1.96, 3.97, 26.64]], "relaxed_positions_A": [[-2.08, 2.1, 6.8], [-2.63, 0.65, 7.3], [-0.06, 2.17, 6.96], [-4.25, 0.27, 7.2], [-1.77, 4.99, 8.43], [-2.5, 3.12, 8.54], [-0.04, 4.89, 8.6], [-4.6, 3.2, 8.78], [-4.59, 0.57, 10.02], [-0.07, 2.27, 10.2], [-2.48, 0.45, 10.26], [-1.79, 2.39, 10.39], [-4.28, 2.89, 11.62], [-0.0, 4.82, 11.8], [-2.55, 3.0, 11.82], [-2.1, 4.69, 12.01], [-2.1, 2.06, 13.23], [-2.55, 0.37, 13.42], [-0.0, 2.19, 13.44], [-4.28, 0.26, 13.62], [-1.79, 5.0, 14.85], [-2.49, 3.07, 15.03], [-0.06, 4.89, 15.04], [-4.59, 3.2, 15.23], [-4.59, 0.57, 16.45], [-0.06, 2.26, 16.65], [-2.49, 0.44, 16.66], [-1.79, 2.37, 16.84], [-4.28, 2.89, 18.07], [-0.0, 4.82, 18.25], [-2.55, 3.0, 18.26], [-2.1, 4.69, 18.46], [-2.1, 2.06, 19.68], [-2.55, 0.37, 19.86], [-0.0, 2.18, 19.89], [-4.28, 0.26, 20.04], [-1.77, 5.02, 21.28], [-2.47, 3.11, 21.47], [-0.05, 4.88, 21.5], [-4.58, 3.24, 21.69], [-4.57, 0.64, 22.8], [-0.02, 2.23, 23.13], [-2.51, 0.56, 23.0], [-1.75, 2.41, 23.33], [-4.34, 2.79, 24.56], [-0.28, 4.63, 24.61], [-2.67, 3.12, 24.61], [-2.45, 4.84, 24.71], [-7.05, 2.1, 6.8], [-7.6, 0.65, 7.3], [-5.03, 2.17, 6.96], [-9.23, 0.27, 7.2], [-6.75, 4.99, 8.43], [-7.47, 3.12, 8.54], [-5.02, 4.89, 8.6], [-9.57, 3.2, 8.78], [-9.57, 0.57, 10.02], [-5.04, 2.27, 10.2], [-7.46, 0.45, 10.26], [-6.77, 2.39, 10.39], [-9.25, 2.89, 11.62], [-4.98, 4.82, 11.8], [-7.53, 3.0, 11.82], [-7.08, 4.69, 12.01], [-7.08, 2.06, 13.23], [-7.53, 0.37, 13.42], [-4.98, 2.19, 13.44], [-9.25, 0.26, 13.62], [-6.77, 5.0, 14.85], [-7.46, 3.07, 15.03], [-5.04, 4.89, 15.04], [-9.57, 3.2, 15.23], [-9.57, 0.57, 16.45], [-5.04, 2.26, 16.65], [-7.46, 0.44, 16.66], [-6.77, 2.37, 16.84], [-9.25, 2.89, 18.07], [-4.98, 4.82, 18.25], [-7.53, 3.0, 18.26], [-7.08, 4.69, 18.46], [-7.08, 2.06, 19.68], [-7.52, 0.36, 19.89], [-4.97, 2.2, 19.9], [-9.25, 0.25, 20.08], [-6.78, 4.99, 21.32], [-7.48, 3.05, 21.48], [-5.06, 4.91, 21.46], [-9.58, 3.18, 21.7], [-9.57, 0.52, 22.96], [-5.08, 2.27, 23.08], [-7.42, 0.33, 23.31], [-6.8, 2.31, 23.25], [-9.21, 2.87, 24.55], [-4.69, 5.02, 24.6], [-7.46, 2.87, 24.77], [-6.73, 4.48, 25.05], [-3.76, 1.08, 39.18], [-6.33, 5.04, 37.67], [-6.33, 2.38, 37.68], [-3.83, 3.71, 37.67], [-3.83, 1.08, 35.9], [-5.44, 3.71, 35.4], [-7.05, 1.08, 34.85], [-4.55, 2.39, 33.15], [-4.56, 5.02, 33.15], [-7.04, 3.7, 33.15], [-7.08, 1.04, 31.46], [-3.76, 1.15, 30.95], [-5.31, 3.68, 30.35], [-7.73, 2.4, 28.67], [-7.78, 5.02, 28.78], [-5.31, 0.94, 28.72], [-5.32, 3.27, 26.89], [-7.11, 1.01, 26.37], [-8.74, 3.71, 39.18], [-1.36, 2.4, 37.67], [-1.36, 5.01, 37.68], [-8.8, 1.08, 37.67], [-8.81, 3.71, 35.9], [-0.46, 1.08, 35.4], [-2.08, 3.71, 34.85], [-9.53, 5.02, 33.15], [-9.53, 2.39, 33.15], [-2.07, 1.07, 33.15], [-2.06, 3.72, 31.49], [-8.65, 3.63, 30.94], [-0.34, 1.09, 30.27], [-2.81, 5.02, 28.91], [-2.81, 2.38, 28.71], [-0.34, 3.76, 28.78], [0.03, 1.79, 26.73], [-1.91, 3.97, 26.64]], "largest_force_eV_per_A": 0.057}, "run_times": ["structure search with the learned potential PET-MAD and D3 (132 atoms): 459 s on 16 vCPUs (AMD EPYC).", "r²SCAN+rVV10 potentials and edges of a bulk crystal in our DFT code (16 atoms): 6 s on 16 vCPUs (AMD EPYC).", "HSE06 band edges of a bulk crystal in our DFT code (16 atoms): 16 s on 16 vCPUs (AMD EPYC).", "r²SCAN+rVV10 relaxation of a slab in our DFT code, 2 runs (132 atoms): 1,018 to 1,077 s each on 16 vCPUs (Intel Xeon).", "r²SCAN+rVV10 single point of a slab in our DFT code, 6 runs (36 to 132 atoms): 67 to 526 s each on 16 vCPUs (Intel Xeon).", "r²SCAN+rVV10 relaxation of a slab in our DFT code, 4 runs (36 to 132 atoms): 72 to 238 s each on 16 vCPUs (Intel Xeon).", "r²SCAN+rVV10 relaxation of a slab in our DFT code (36 atoms): 265 s on 16 vCPUs (Intel Xeon).", "r²SCAN+rVV10 single point of a slab in our DFT code (36 atoms): 255 s on 16 vCPUs (Intel Xeon)."]}